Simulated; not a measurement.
{"material": "perovskite CaTiO₃ with 4 K for Ca and 4 Ta for Ti in 8 formula units, with its cations in a quasi-random order, stress-free", "wanted": "its energy against competing phases", "series": ["perovskite ATiO₃ with 4 K for A and 4 Ta for Ti in 8 formula units, with its cations in a quasi-random order, stress-free: A changes", "perovskite CaTiO₃ with n times 1 K for Ca and 1 Ta for Ti, with its cations in a quasi-random order, stress-free: the share changes", "perovskite CaTiO₃ with 4 M for Ca and 4 Ta for Ti in 8 formula units, with its cations in a quasi-random order, stress-free: M changes", "perovskite CaTiO₃ with 4 K for Ca and 4 M for Ti in 8 formula units, with its cations in a quasi-random order, stress-free: M changes", "perovskite CaTiO₃ with 4 K for Ca in 8 formula units, made neutral, with its cations in a quasi-random order, stress-free: what makes it neutral changes"], "method": "Plane-wave PAW DFT in VASP 6.6.1 (a patched build, r10), at 0 K and without spin, in a neutral periodic cell, Ca₄K₄Ti₄Ta₄O₂₄. It has a cutoff of 600 eV, mostly the GW potentials, a correction for Pulay stress, and 8 k-points, moved a quarter of a step off Γ. Its cations' order is the one in that cell whose pair correlations are nearest to a random alloy's. The learned potential PET-MAD searched for distortions from 34 shaken starts, and PBEsol relaxed its lowest 3 minima and went on from the lowest. As the cell repeats, its added K and Ta atoms form an endless network of sites under 4 Å apart. Each functional relaxed the atoms and the lattice itself, and went on downhill wherever a vibration at Γ was unstable, alone or with a strain, whose stiffness was taken from the learned potential. So only distortions with this cell's period were tried. Each other phase has its own search and relaxations, in a cell and on a k-mesh of its own. HSE06's energies are for the r²SCAN+rVV10 structures, as PBEsol's on a fine k-mesh plus the hybrid's change from it on a coarse one.", "definitions": "A formula unit is that of the undoped host, CaTiO₃, with its share of any added or missing atoms. Energies have no zero-point or thermal part, and no surfaces. A cell's framework is the bonds of the cations on Ti's sites, up to 1.3 times each one's mean length. The cell counts as its phase while it keeps most of the ideal framework's bonds, gains few others, and keeps roughly its shape, so it may be tilted, distorted, or rebuilt around a dopant. Coordinations are Hoppe's effective ones. Other compounds of these elements, which weren't tried, may lie lower.", "known_errors": ["These energies have no check against measurements for such oxides.", "In four cases, finer k-meshes moved these energies by up to 1.5 meV per formula unit (6% of that difference), and HSE06's by up to 4 meV (1% of that one).", "A doped cell is one arrangement, and not an average over them. So the arrangement, and the cell's shape, can decide the sign of a change, and of a trend with the share.", "The learned potential slightly favours polar forms. Of the first 135 cells that were searched again from another seed, two ended lower, by 1 and 4 meV per formula unit. "], "a_formula_unit_could_split_into": {"perovskite CaTiO₃": 0.5, "perovskite KTaO₃": 0.5}, "its energy over the compounds into which it could split, in meV per formula unit": {"r²SCAN+rVV10": 174.2, "PBEsol": 171.9, "LDA": 188.9, "HSE06": 164.5, "methods_agree_on_the_sign": "yes"}, "each_phase_in_r²SCAN+rVV10": {"perovskite": {"space_group": "P1", "a_b_c_A": [3.909, 3.913, 3.903], "volume_per_formula_unit_A3": 59.7, "mean_bond_A_and_coordination": {"Ca": [2.567, 8.9], "K": [2.764, 10.9], "Ti": [1.949, 5.6], "Ta": [1.979, 6.0]}, "framework's_bonds": {"ideal": 48, "lost": 0, "new": 0}, "largest_shift_from_an_ideal_site_A": 0.46, "HSE06_gap_eV": 3.71}, "perovskite CaTiO₃": {"space_group": "Pnma", "a_b_c_A": [3.813, 3.813, 3.802], "volume_per_formula_unit_A3": 55.25, "mean_bond_A_and_coordination": {"Ca": [2.462, 7.7], "Ti": [1.953, 6.0]}, "framework's_bonds": {"ideal": 24, "lost": 0, "new": 0}, "largest_shift_from_an_ideal_site_A": 0.44, "HSE06_gap_eV": 3.97}, "perovskite KTaO₃": {"space_group": "Pm-3m", "a_b_c_A": [3.982, 3.982, 3.982], "volume_per_formula_unit_A3": 63.14, "mean_bond_A_and_coordination": {"K": [2.816, 12.0], "Ta": [1.991, 6.0]}, "framework's_bonds": {"ideal": 24, "lost": 0, "new": 0}, "largest_shift_from_an_ideal_site_A": 0.0, "HSE06_gap_eV": 3.58}}, "run_times": ["a search with the learned potential PET-MAD, 3 runs (20 to 40 atoms): 93 to 354 s each on 16 vCPUs (AMD EPYC, Intel Xeon).", "PBEsol relaxation in VASP, 4 runs (40 atoms): 498 to 742 s each on 32 vCPUs (AMD EPYC, Intel Xeon).", "PBEsol forces on displaced atoms in VASP, 13 runs (40 atoms): 1,071 to 2,070 s each on 32 vCPUs (AMD EPYC, Intel Xeon).", "r²SCAN+rVV10 relaxation in VASP, 3 runs (40 atoms): 991 to 1,491 s each on 32 vCPUs (AMD EPYC, Intel Xeon).", "PBEsol permittivity and Born charges by perturbation theory in VASP, 2 runs (40 atoms): 1,501 to 2,179 s each on 32 vCPUs (AMD EPYC, Intel Xeon).", "r²SCAN+rVV10 forces on displaced atoms in VASP, 12 runs (40 atoms): 893 to 1,456 s each on 32 vCPUs (AMD EPYC, Intel Xeon).", "r²SCAN+rVV10 relaxation under constant forces in VASP, 5 runs (40 atoms): 622 to 1,654 s each on 32 vCPUs (AMD EPYC, Intel Xeon).", "r²SCAN+rVV10 levels on a fine mesh in VASP (40 atoms): 987 s on 32 vCPUs (AMD EPYC).", "PBEsol relaxation under constant forces in VASP, 2 runs (40 atoms): 901 to 943 s each on 32 vCPUs (AMD EPYC).", "PBEsol levels on a fine mesh in VASP, 2 runs (40 atoms): 378 to 726 s each on 32 vCPUs (AMD EPYC, Intel Xeon).", "LDA relaxation in VASP (40 atoms): 666 s on 32 vCPUs (AMD EPYC).", "LDA forces on displaced atoms in VASP, 4 runs (40 atoms): 705 to 1,436 s each on 32 vCPUs (AMD EPYC, Intel Xeon).", "LDA permittivity and Born charges by perturbation theory in VASP (40 atoms): 1,182 s on 32 vCPUs (AMD EPYC).", "LDA relaxation under constant forces in VASP, 2 runs (40 atoms): 477 to 708 s each on 32 vCPUs (AMD EPYC).", "LDA levels on a fine mesh in VASP (40 atoms): 609 s on 32 vCPUs (AMD EPYC).", "HSE06 single point in VASP, 3 runs (20 to 40 atoms): 420 to 3,945 s each on 32 vCPUs (AMD EPYC).", "dielectric-dependent hybrid single point in VASP (40 atoms): 1,236 s on 32 vCPUs (Intel Xeon).", "PBEsol relaxation in VASP, 4 runs (20 atoms): 103 to 516 s each on 16 vCPUs (AMD EPYC, Intel Xeon).", "PBEsol forces on displaced atoms in VASP, 3 runs (20 atoms): 520 to 636 s each on 16 vCPUs (AMD EPYC).", "r²SCAN+rVV10 relaxation in VASP, 2 runs (20 atoms): 527 to 630 s each on 16 vCPUs (AMD EPYC, Intel Xeon).", "PBEsol permittivity and Born charges by perturbation theory in VASP, 2 runs (20 atoms): 509 to 872 s each on 16 vCPUs (AMD EPYC).", "r²SCAN+rVV10 forces on displaced atoms in VASP, 5 runs (20 atoms): 498 to 1,066 s each on 16 vCPUs (AMD EPYC, Intel Xeon).", "LDA relaxation in VASP, 2 runs (20 atoms): 141 to 279 s each on 16 vCPUs (AMD EPYC).", "LDA forces on displaced atoms in VASP, 4 runs (20 atoms): 144 to 623 s each on 16 vCPUs (AMD EPYC).", "PBEsol levels on a fine mesh in VASP, 2 runs (20 atoms): 107 to 189 s each on 16 vCPUs (AMD EPYC, Intel Xeon)."]}